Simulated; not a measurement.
{"formula": "RaB2H6", "space_group": "R3m", "property": "band gap", "method": {"name": "HSE06, without phonons or spin–orbit coupling, but for the values that name the coupling", "program": "dft", "known_error": "In our tests on crystals other than halides to which it gave 4 to 6 eV, HSE06 missed 14 measured band gaps by 0.4 eV on average, nearly always too narrow, and 28 edges of absorption by as much, either way."}, "notes": ["HSE06's band edges were sought on its k-mesh, at points where the ground state's bands lie at or near their edges, and where its own levels pointed to a narrower gap. So a place that symmetry doesn't fix is usually taken from those bands, and is only rough.", "The change that spin–orbit coupling makes to the gap is from HSE06 made self-consistent with it.", "Coordinates of k are in the reciprocal axes of the conventional cell.", "The remaining notes are on the crystal's structure and ground state.", "Nearly all the compounds of Ra from which the hull is built are copies of like elements' compounds, so a missing competing phase is likelier than usual."], "structure": {"cell": {"a": 5.067, "c": 14.058}, "sites": [["Ra", "3a", 0, 0, 0], ["B", "3a", 0, 0, 0.2583], ["B", "3a", 0, 0, 0.3859], ["H", "9b", 0.129, 0.871, 0.4214], ["H", "9b", 0.1296, 0.8704, 0.2245]], "relaxed_in": "r²SCAN+rVV10", "starting_structure": "a guess, made by putting other elements into another crystal's structure, with its cell estimated from like compounds, by learned potentials and a fit to DFT's volumes"}, "values": {"band_gap_eV": 4.81, "gap_type": "indirect", "valence_top_at": "zone-boundary point k = (0, 0, 1.5)", "conduction_bottom_at": "near k = (0.32, 0.36, 0.53)", "least_direct_gap_eV": 5.0, "least_direct_gap_at": "zone-boundary point k = (0, 0, 1.5)", "band_gap_with_spin_orbit_eV": 4.77, "least_direct_gap_with_spin_orbit_eV": 5.0}, "ground_state": {"method": "r²SCAN+rVV10", "program": "dft", "energy_above_hull_meV_per_atom": 32, "band_gap_eV": 4.03, "band_gap_with_spin_orbit_eV": 3.98, "magnetic_order": "none"}, "run_times": {"this_property": ["HSE06 single point with band energies, 2 runs (9 atoms): 9 s (50 k-points, bands at 1 k-point) and 12 s (4×4×4 k-mesh, bands at 3 k-points) on 16 vCPUs (Intel Xeon).", "HSE06+SOC single point with band energies (9 atoms, 50 k-points, bands at 1 k-point): 2.3 min on 16 vCPUs (Intel Xeon).", "Together these used 43 vCPU-minutes."]}}